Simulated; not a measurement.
{"property": "wetting of a surface by a metal: the energies of its first pseudomorphic layers", "metal": "Os", "substrate": "monolayer MoS₂", "series": ["Whole layers on monolayer MoS₂, by the metal", "Whole layers of Os, by the substrate"], "slab": "It's one free-standing layer. Its cell has 3 atoms.", "method": "Plane-wave PAW DFT, with a dipole correction, a 15×15 k-mesh and 0.15 eV of Gaussian smearing, from which the energies are extrapolated to none. r²SCAN+rVV10 (cutoff 570 eV) chose the structures. PBEsol (420 eV) and rev-vdW-DF2 (420 eV) relaxed those again wherever they give a value, with no wider search. Each of these has its own lattice constant. In the DFT code each final energy had a search for lower electronic states with collinear spins, which doesn't try every magnetic order. There is no spin–orbit, zero-point or thermal term, and no vibrations were calculated. The free atom is in each method's lowest state, which needn't be the real atom's.", "search": "Each layer has one atom in the face's smallest cell. It was relaxed from several symmetric places on each of the lowest stacks so far. Each method then relaxed the best again from a shifted start with no symmetry, while the other places may be saddles. Structures in which the metal tears the sheet weren't searched for, and can lie lower. The face's smallest cell allows nothing with a longer period, such as a slightly denser or looser layer, a dislocation, a ripple, or an alloy or antiferromagnetic order within a layer, any of which could lie lower. The clean face is unreconstructed too, which favours wetting where the real one reconstructs.", "definitions": "A layer's energy is the best stack's with it less the best without it, for each atom, over the unstrained bulk metal. If the first is negative, a whole layer is lower than large islands on this bare surface, so the metal wets it in equilibrium. If it's positive, this pseudomorphic layer alone doesn't wet.", "known_errors": "This method missed our own mark against measurements. In r²SCAN+rVV10 the first layer's sign gave the observed growth in 29 of 35 pairs, and wrongly said 'wets' in 1 and 'does not wet' in 5, while guessing that metals alone are wetted gets 29. Most of the latter misses are cobalt's. Real growth needn't be in equilibrium, and no nitride or carbide was among those pairs. On twelve of their own faces, metals' layers, which should be zero, were within 0.04 eV of it (about 1% of their cohesive energies). The smallest cell can hold a layer that isn't stable. ", "layers'_energies_over_the_bulk_metal_eV": {"layer 1": {"r²SCAN+rVV10": 3.8, "PBEsol": 3.68, "rev-vdW-DF2": 3.74}, "layer 2": {"r²SCAN+rVV10": 0.88, "PBEsol": 0.65, "rev-vdW-DF2": 0.47}, "layer 3": {"r²SCAN+rVV10": 0.93, "PBEsol": 0.83, "rev-vdW-DF2": 0.8}}, "agreement_on_the_sign": {"layer 1": "all 3 methods agree", "layer 2": "all 3 methods agree", "layer 3": "all 3 methods agree"}, "first_layer's_change_of_the_surface_energy_J_per_m2": {"r²SCAN+rVV10": 6.98, "PBEsol": 6.9, "rev-vdW-DF2": 6.88}, "first_layer's_binding_against_free_atoms_eV": {"r²SCAN+rVV10": 4.76, "PBEsol": 5.78, "rev-vdW-DF2": 4.97}, "free_atom's_unpaired_electrons": {"r²SCAN+rVV10": 4.0, "PBEsol": 4.0, "rev-vdW-DF2": 4.0}, "bulk_metal_cohesive_energy_eV": {"r²SCAN+rVV10": 8.56, "PBEsol": 9.46, "rev-vdW-DF2": 8.71}, "in_r²SCAN+rVV10": {"surface_cell_ang": [[3.172, 0.0], [1.586, 2.747]], "bulk_metal": "hcp, with a = 2.731 Å and c = 4.309 Å", "principal_strains_of_the_layers_percent": {"against its own hcp (0001)": [16.2, 16.2]}, "clean_slab": {"highest_filled_and_lowest_empty_level_on_the_mesh_from_the_vacuum_eV": [-6.16, -4.39]}, "with 1 layer": {"neighbours_beneath_from_the_first_layer_up": ["3 S at 2.30 Å, and straight above Mo at a depth of 2.97 Å"], "top_layer's_other_places_over_this_one_eV": {"1 S at 2.11 Å, and straight above S at a depth of 2.11 Å": 0.08, "3 S at 2.38 Å": 0.74}, "bader_charges_from_the_first_layer_up_e": [0.23], "Hirshfeld_moments_from_the_first_layer_up_muB": [1.1], "top_layer's_d_band_centre_within_-10_to_8_eV_of_the_Fermi_level_eV": -1.54, "work_function_eV": 5.34, "atoms_ang": ["S 1.586 0.916 2.008", "Mo 0.000 0.000 3.560", "S 1.586 0.916 5.142", "Os 4.759 2.747 6.526"]}, "with 2 layers": {"neighbours_beneath_from_the_first_layer_up": ["1 S at 2.31 Å, and straight above S at a depth of 2.31 Å", "3 Os at 2.54 Å"], "bader_charges_from_the_first_layer_up_e": [0.2, -0.07], "Hirshfeld_moments_from_the_first_layer_up_muB": [0.0, 0.0], "top_layer's_d_band_centre_within_-10_to_8_eV_of_the_Fermi_level_eV": -1.58, "work_function_eV": 4.96, "atoms_ang": ["S 1.586 0.916 1.996", "Mo 0.000 0.000 3.544", "S 1.586 0.916 5.124", "Os 1.586 0.916 7.435", "Os 3.172 1.832 9.197"]}, "with 3 layers": {"neighbours_beneath_from_the_first_layer_up": ["1 S at 2.30 Å, and straight above S at a depth of 2.30 Å", "3 Os at 2.61 Å", "3 Os at 2.58 Å, and straight above Os at a depth of 3.68 Å"], "bader_charges_from_the_first_layer_up_e": [0.06, 0.19, -0.12], "Hirshfeld_moments_from_the_first_layer_up_muB": [0.0, 0.0, 0.0], "top_layer's_d_band_centre_within_-10_to_8_eV_of_the_Fermi_level_eV": -1.45, "work_function_eV": 4.54, "atoms_ang": ["S 2.247 1.298 1.708", "Mo 0.661 0.382 3.257", "S 2.248 1.298 4.832", "Os 2.247 1.297 7.128", "Os 3.833 2.213 8.991", "Os 7.005 4.045 10.810"]}}, "run_times": ["r²SCAN+rVV10 scan of a sheet's lattice constant in the DFT code (3 atoms): 13 s on 8 vCPUs (AMD EPYC).", "r²SCAN+rVV10 relaxation of a clean slab (3 atoms): 16 s on 16 vCPUs (AMD EPYC).", "r²SCAN+rVV10 relaxation of whole layers, with the search for lower states, in the DFT code, 34 runs (4 to 6 atoms): 48 to 885 s each on 8 vCPUs (AMD EPYC, Intel Xeon).", "r²SCAN+rVV10 relaxation of whole layers from a shifted start, with no symmetry, in the DFT code, 3 runs (4 to 6 atoms): 40 to 70 s each on 8 vCPUs (AMD EPYC, Intel Xeon).", "PBEsol scan of a sheet's lattice constant in the DFT code (3 atoms): 12 s on 8 vCPUs (AMD EPYC).", "PBEsol relaxation of a clean slab (3 atoms): 4 s on 16 vCPUs (AMD EPYC).", "PBEsol relaxation of whole layers, with the search for lower states, in the DFT code, 3 runs (4 to 6 atoms): 25 to 77 s each on 8 vCPUs (AMD EPYC, Intel Xeon).", "PBEsol relaxation of whole layers from a shifted start, with no symmetry, in the DFT code, 3 runs (4 to 6 atoms): 17 to 30 s each on 8 vCPUs (AMD EPYC).", "rev-vdW-DF2 scan of a sheet's lattice constant in the DFT code (3 atoms): 16 s on 8 vCPUs (AMD EPYC).", "rev-vdW-DF2 relaxation of a clean slab (3 atoms): 4 s on 16 vCPUs (AMD EPYC).", "rev-vdW-DF2 relaxation of whole layers, with the search for lower states, in the DFT code, 3 runs (4 to 6 atoms): 33 to 64 s each on 8 vCPUs (AMD EPYC).", "rev-vdW-DF2 relaxation of whole layers from a shifted start, with no symmetry, in the DFT code, 3 runs (4 to 6 atoms): 25 to 54 s each on 8 vCPUs (AMD EPYC, Intel Xeon).", "r²SCAN+rVV10 single point of a clean slab, with the search for lower states, in the DFT code (3 atoms): 21 s on 16 vCPUs (AMD EPYC).", "r²SCAN+rVV10 states of a free atom in the DFT code (1 atoms): 363 s on 8 vCPUs (AMD EPYC).", "r²SCAN+rVV10 relaxation of a bulk metal in the DFT code (2 atoms): 18 s on 8 vCPUs (AMD EPYC).", "PBEsol single point of a clean slab, with the search for lower states, in the DFT code (3 atoms): 12 s on 16 vCPUs (AMD EPYC).", "PBEsol states of a free atom in the DFT code (1 atoms): 23 s on 8 vCPUs (AMD EPYC).", "PBEsol relaxation of a bulk metal in the DFT code (2 atoms): 9 s on 8 vCPUs (AMD EPYC).", "rev-vdW-DF2 single point of a clean slab, with the search for lower states, in the DFT code (3 atoms): 10 s on 16 vCPUs (AMD EPYC).", "rev-vdW-DF2 states of a free atom in the DFT code (1 atoms): 43 s on 8 vCPUs (AMD EPYC).", "rev-vdW-DF2 relaxation of a bulk metal in the DFT code (2 atoms): 17 s on 8 vCPUs (AMD EPYC)."]}